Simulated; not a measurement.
{"title": "Ordered monolayers of R–Si(OH)₃ (R = octadecyl) on hydroxylated wurtzite ZnO(0001), with 5.6 bridging OH per nm²", "method": "Plane-wave PAW DFT in VASP 6.6.1, at 0 K with no vibrations. rev-vdW-DF2 relaxed the structures, and r²SCAN+rVV10, optB88-vdW and BEEF-vdW are single points on those. The three vdW-DFs use VASP's recommended PAW datasets at 500 eV, and r²SCAN+rVV10 harder ones at 600 eV. The single points have real-space projectors, a dipole correction and on a metal a finer mesh of k-points than the relaxations. Smearing is Gaussian, of 0.15 eV on a metal and otherwise 0.03, and energies are extrapolated to none. At each density, rigid molecules with extended chains were packed from random starts, the learned potential PET-MAD-S with D3 relaxed and varied the best of those, and DFT relaxed the lowest few. The free molecule is the lowest of up to four conformers, with its chain extended.", "known_errors": "This kind of calculation missed our marks against measured monolayers, each of which was compared at its measured density, or else at the one with the lowest energy per molecule. For 33 layers the change of work function was off by 0.5 to 0.6 eV (69 to 87%, by the functional), mostly too negative, which is about as poor as guessing one value. Only 8 of those were measured from a clean face, and there rev-vdW-DF2 was off by 0.4 eV (56%). The tilts of 22 were off by 23° (109%), mostly too large. The thicknesses of 13 were off by 18%, and the densities of 18 by 19%, both mostly too small. The energies are unchecked. A second, harder search of 55 random layers found a packing over 0.1 eV lower for 3 of them, by up to 0.3 eV (16%). It moved their changes of work function, which depend strongly on the packing, by about 0.14 eV (12%) on average, and by up to 1.6 eV. Finer k-points moved 16 layers' energies by at most 0.02 eV (0.3% on average). The layer is a perfect crystal with at most three molecules in its cell, on a flat face. So small a cell can space the heads unevenly, which overstates a layer's crowding. A real layer has disordered chains, domains and pinholes, and may rebuild the face, as thiolates do on Cu, Ag and Au by binding adatoms. The search started from the stated form of the head, with acidic protons free to move, so another form may be lower. No barrier to forming the layer, or to its falling apart, was calculated. The energies leave out the entropy that a gas loses on binding, and any solvent, so they don't by themselves say which density forms. Its silanols aren't condensed with each other, as a real silane layer's partly are.", "face": {"name": "hydroxylated wurtzite ZnO(0001), with 5.6 bridging OH per nm²", "made": "The slab was cut from the bulk crystal, with 4 bilayers, of which the lowest 2 are held. It has one OH for every two top Zn, at places that were sought with the learned potential PET-MAD and ranked in r²SCAN+rVV10. Its back has H on half of the O, which fills its bands. It keeps the lattice constants of r²SCAN+rVV10, and was relaxed again in each layer's own cell.", "caveat": "The slab is undoped, so the field of the crystal's spontaneous polarisation isn't screened by carriers."}, "molecule": {"formula": "C₁₈H₄₀O₃Si", "smiles": "O[Si](O)(O)CCCCCCCCCCCCCCCCCC", "R": "octadecyl"}, "equation": "O–H* + R–Si(OH)₃ → O–Si(OH)₂R* + H₂O", "notation": "* marks what is on the face, and a negative energy is downhill from the clean face and the gas. A tilt is from the face's normal, and the thickness runs from the clean face's highest atom to each molecule's highest, both other than H, and is averaged over the cell's molecules. The change of work function is that of the vacuum level over the face, against that under the slab. It leaves out band bending.", "layers": [{"molecules_per_nm²": 3.7, "area_per_molecule_Å²": 27.0, "molecules_in_the_cell": 2, "k_points": "2×3", "energy_of_the_equation_per_molecule_eV": {"rev-vdW-DF2": -2.94, "r²SCAN+rVV10": -3.04, "optB88-vdW": -3.65, "BEEF-vdW": -2.26}, "energy_per_area_in_rev-vdW-DF2_eV_per_nm²": -10.9, "change_of_work_function_eV": {"rev-vdW-DF2": 2.08, "r²SCAN+rVV10": 2.25, "optB88-vdW": 2.1, "BEEF-vdW": 2.14}, "tilt_of_each_tail_degrees": [50, 51], "thickness_Å": 16.8, "gauche_bonds_within_the_cell's_tails": 0, "each_molecule's_bonds_to_the_face_Å": ["Si–O 1.64, O–Zn 2.03", "Si–O 1.65, O–Zn 1.99, O–Zn 2.06"], "packings_relaxed_with_the_potential": 80, "DFT's_other_packings_above_it_eV_per_molecule": [0.08, 0.14], "doubts": ["Some of these results are doubtful; see the notes after them."], "notes_on_the_results": {"doubts": ["Protons moved as it relaxed. In each cell the molecules have given 1 to the face, where by the equation they give none. The values are of the relaxed structure.", "Protons have made water of 1 of the face's own O in each cell, which stays in the layer.", "One of the face's O has moved by 2.1 Å under the layer, and the values include that change of the face."]}}], "structure_of_one_layer": {"molecules_per_nm²": 3.7, "cell_Å": [[-5.587, 6.451, 0.0], [-5.587, -3.226, 0.0], [0.0, 0.0, 60.0]], "atoms_Å": ["O -4.73 1.58 1.96 held", "H -4.72 1.58 1.00 held", "O -7.50 -0.03 2.00 held", "Zn -3.69 3.19 2.63 held", "Zn -6.70 -1.64 2.59 held", "O -3.84 3.18 4.56 held", "O -6.57 -1.64 4.59 held", "Zn -4.72 1.56 5.27 held", "Zn -7.54 -0.03 5.17 held", "O -4.73 1.55 7.24", "O -7.55 -0.04 7.16", "Zn -3.81 3.18 7.86", "Zn -6.61 -1.64 7.84", "O -3.84 3.18 9.83", "O -6.58 -1.62 9.82", "Zn -4.76 1.57 10.56", "Zn -7.55 -0.05 10.45", "O -7.95 0.01 12.45", "H -7.96 1.01 12.64", "O -4.73 4.80 1.96 held", "H -4.72 4.80 1.00 held", "O -7.50 3.20 2.00 held", "Zn -9.28 3.19 2.63 held", "Zn -6.70 1.58 2.59 held", "O -9.42 3.18 4.56 held", "O -6.57 1.59 4.59 held", "Zn -4.72 4.79 5.27 held", "Zn -7.54 3.20 5.17 held", "O -4.77 4.81 7.25", "O -7.58 3.18 7.18", "Zn -9.41 3.18 7.95", "Zn -6.62 1.57 7.84", "O -9.49 3.16 9.97", "O -6.61 1.55 9.82", "Zn -4.84 4.73 10.50", "Zn -7.59 3.13 10.57", "O -7.50 2.63 12.48", "O -4.73 -1.65 1.96 held", "H -4.72 -1.65 1.00 held", "O -1.92 -0.03 2.00 held", "Zn -3.69 -0.04 2.63 held", "Zn -6.70 4.81 2.59 held", "O -3.84 -0.05 4.56 held", "O -6.57 4.81 4.59 held", "Zn -4.72 -1.66 5.27 held", "Zn -1.95 -0.03 5.17 held", "O -4.70 -1.63 7.26", "O -1.94 -0.03 7.17", "Zn -3.75 -0.02 7.95", "Zn -6.66 4.79 7.88", "O -3.68 0.02 9.95", "O -6.72 4.76 9.86", "Zn -4.72 -1.57 10.49", "Zn -1.82 0.00 10.69", "O -0.87 0.04 12.42", "Si 0.03 0.99 13.41", "O 0.60 2.24 12.42", "O 1.36 0.18 13.94", "C -0.86 1.62 14.92", "C -2.08 0.78 15.35", "C -2.72 1.36 16.61", "C -3.96 0.60 17.09", "C -4.62 1.27 18.30", "C -5.86 0.54 18.82", "C -6.51 1.23 20.01", "C -7.81 0.56 20.46", "C -8.48 1.24 21.65", "C -9.80 0.58 22.06", "C -10.46 1.24 23.26", "C -11.77 0.57 23.68", "C -12.43 1.22 24.89", "C -13.73 0.54 25.32", "C -14.38 1.21 26.54", "C -15.67 0.52 26.99", "C -16.33 1.21 28.19", "C -17.62 0.52 28.64", "H -3.25 2.83 12.66", "H 2.14 -0.04 13.37", "H -0.12 1.65 15.74", "H -1.18 2.65 14.73", "H -1.78 -0.27 15.53", "H -2.83 0.76 14.53", "H -2.99 2.42 16.43", "H -1.97 1.38 17.43", "H -4.69 0.54 16.26", "H -3.69 -0.44 17.34", "H -4.89 2.31 18.03", "H -3.87 1.36 19.12", "H -5.58 -0.49 19.10", "H -6.60 0.44 18.00", "H -5.80 1.27 20.86", "H -6.73 2.29 19.75", "H -8.52 0.53 19.61", "H -7.60 -0.50 20.71", "H -8.66 2.30 21.41", "H -7.78 1.23 22.52", "H -9.62 -0.49 22.28", "H -10.49 0.60 21.20", "H -9.76 1.23 24.12", "H -10.65 2.31 23.04", "H -12.48 0.58 22.82", "H -11.58 -0.50 23.89", "H -12.63 2.29 24.67", "H -11.72 1.22 25.74", "H -13.53 -0.52 25.55", "H -14.44 0.54 24.48", "H -13.66 1.23 27.38", "H -14.60 2.27 26.30", "H -16.39 0.49 26.15", "H -15.45 -0.53 27.25", "H -15.61 1.24 29.03", "H -16.54 2.26 27.93", "H -17.42 -0.52 28.97", "H -18.10 1.05 29.48", "H -18.35 0.47 27.81", "Si -5.98 2.80 13.09", "O -5.32 4.23 12.44", "O -4.91 1.67 12.54", "C -6.13 3.01 14.95", "C -7.26 2.18 15.61", "C -8.00 2.92 16.73", "C -9.26 2.20 17.19", "C -10.00 2.92 18.32", "C -11.31 2.25 18.72", "C -11.99 2.92 19.92", "C -13.30 2.24 20.35", "C -13.96 2.90 21.57", "C -15.25 2.22 22.01", "C -15.90 2.87 23.23", "C -17.21 2.20 23.66", "C -17.86 2.86 24.87", "C -19.17 2.19 25.30", "C -19.83 2.85 26.51", "C -21.13 2.17 26.94", "C -21.79 2.84 28.15", "C -23.09 2.17 28.57", "H -5.85 5.11 12.61", "H -4.97 0.01 12.65", "H -5.16 2.85 15.45", "H -6.36 4.08 15.08", "H -6.84 1.23 16.00", "H -8.01 1.88 14.86", "H -8.28 3.92 16.35", "H -7.32 3.09 17.58", "H -9.94 2.10 16.32", "H -9.01 1.17 17.51", "H -10.20 3.96 18.02", "H -9.33 2.98 19.21", "H -11.13 1.18 18.96", "H -12.01 2.25 17.86", "H -11.29 2.93 20.78", "H -12.19 3.98 19.68", "H -14.01 2.25 19.50", "H -13.11 1.17 20.57", "H -14.16 3.96 21.34", "H -13.24 2.90 22.41", "H -15.05 1.15 22.23", "H -15.97 2.21 21.17", "H -15.19 2.87 24.07", "H -16.10 3.94 23.01", "H -17.92 2.20 22.81", "H -17.01 1.13 23.88", "H -18.06 3.92 24.65", "H -17.15 2.85 25.72", "H -18.97 1.12 25.52", "H -19.88 2.19 24.45", "H -19.12 2.85 27.36", "H -20.03 3.91 26.28", "H -21.84 2.16 26.09", "H -20.93 1.11 27.18", "H -21.08 2.85 28.99", "H -21.99 3.90 27.90", "H -22.92 1.12 28.88", "H -23.57 2.69 29.41", "H -23.82 2.15 27.74"]}, "run_times": ["rev-vdW-DF2 relaxation of a molecule in VASP, with the learned potential PET-MAD-S choosing the steps, 2 runs (62 atoms): 624 to 1,097 s each on 32 vCPUs (AMD EPYC, Intel Xeon).", "single points of a molecule in VASP, in rev-vdW-DF2, optB88-vdW, BEEF-vdW (62 atoms): 635 s on 32 vCPUs (AMD EPYC).", "single points of a molecule in VASP, in r²SCAN+rVV10 (62 atoms): 420 s on 32 vCPUs (AMD EPYC).", "rev-vdW-DF2 relaxation of a molecule in VASP, with the learned potential PET-MAD-S choosing the steps (3 atoms): 206 s on 8 vCPUs (AMD EPYC).", "single points of a molecule in VASP, in rev-vdW-DF2, optB88-vdW, BEEF-vdW (3 atoms): 410 s on 8 vCPUs (AMD EPYC).", "single points of a molecule in VASP, in r²SCAN+rVV10 (3 atoms): 295 s on 8 vCPUs (AMD EPYC).", "search over packings with the learned potential PET-MAD-S and D3 (175 atoms): 2,075 s on 32 vCPUs (AMD EPYC).", "rev-vdW-DF2 relaxation in VASP, with the learned potential PET-MAD-S choosing the steps, 5 runs (57 to 175 atoms): 536 to 2,480 s each on 32 vCPUs (AMD EPYC, Intel Xeon).", "single points in VASP, in rev-vdW-DF2, optB88-vdW, BEEF-vdW, 2 runs (57 to 175 atoms): 982 to 1,100 s each on 32 vCPUs (AMD EPYC).", "single points in VASP, in r²SCAN+rVV10, 2 runs (57 to 175 atoms): 1,513 to 3,105 s each on 32 vCPUs (AMD EPYC).", "single points in VASP, in rev-vdW-DF2, with spin (175 atoms): 1,627 s on 32 vCPUs (AMD EPYC)."]}